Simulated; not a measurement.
{"title": "Ordered monolayers of R–COOH (R = ethyl) on bare Ni(111)", "method": "Plane-wave PAW DFT in VASP 6.6.1, at 0 K with no vibrations. rev-vdW-DF2 relaxed the structures, and r²SCAN+rVV10, optB88-vdW and BEEF-vdW are single points on those. The three vdW-DFs use VASP's recommended PAW datasets at 500 eV, and r²SCAN+rVV10 harder ones at 600 eV. The single points have real-space projectors, a dipole correction and on a metal a finer mesh of k-points than the relaxations. Smearing is Gaussian, of 0.15 eV on a metal and otherwise 0.03, and energies are extrapolated to none. At each density, rigid molecules with extended chains were packed from random starts, the learned potential PET-MAD-S with D3 relaxed and varied the best of those, and DFT relaxed the lowest few. The free molecule is the lowest of up to four conformers, with its chain extended. The face is a ferromagnet, with collinear spins.", "known_errors": "This kind of calculation missed our marks against measured monolayers, each of which was compared at its measured density, or else at the one with the lowest energy per molecule. For 33 layers the change of work function was off by 0.5 to 0.6 eV (69 to 87%, by the functional), mostly too negative, which is about as poor as guessing one value. Only 8 of those were measured from a clean face, and there rev-vdW-DF2 was off by 0.4 eV (56%). The tilts of 22 were off by 23° (109%), mostly too large. The thicknesses of 13 were off by 18%, and the densities of 18 by 19%, both mostly too small. The energies are unchecked. A second, harder search of 55 random layers found a packing over 0.1 eV lower for 3 of them, by up to 0.3 eV (16%). It moved their changes of work function, which depend strongly on the packing, by about 0.14 eV (12%) on average, and by up to 1.6 eV. Finer k-points moved 16 layers' energies by at most 0.02 eV (0.3% on average). The layer is a perfect crystal with at most three molecules in its cell, on a flat face. So small a cell can space the heads unevenly, which overstates a layer's crowding. A real layer has disordered chains, domains and pinholes, and may rebuild the face, as thiolates do on Cu, Ag and Au by binding adatoms. The search started from the stated form of the head, with acidic protons free to move, so another form may be lower. No barrier to forming the layer, or to its falling apart, was calculated. The energies leave out the entropy that a gas loses on binding, and any solvent, so they don't by themselves say which density forms. ", "face": {"name": "bare Ni(111)", "made": "The slab was cut from the bulk crystal, with 4 atomic layers. The lowest 2 are held at the bulk's places. It keeps the lattice constants of r²SCAN+rVV10, and was relaxed again in each layer's own cell."}, "molecule": {"formula": "C₃H₆O₂", "smiles": "OC(=O)CC", "R": "ethyl"}, "equation": "R–COOH → RCOO* + ½ H₂", "notation": "* marks what is on the face, and a negative energy is downhill from the clean face and the gas. A tilt is from the face's normal, and the thickness runs from the clean face's highest atom to each molecule's highest, both other than H, and is averaged over the cell's molecules. The change of work function is that of the vacuum level over the face, against that under the slab. The change of moment is the whole cell's spin less the clean slab's, and is uncertain by about 0.2 μB, a third of a thiolate's.", "layers": [{"molecules_per_nm²": 5.5, "area_per_molecule_Å²": 18.2, "molecules_in_the_cell": 2, "k_points": "5×10, and 4×7 in r²SCAN+rVV10", "energy_of_the_equation_per_molecule_eV": {"rev-vdW-DF2": -0.91, "r²SCAN+rVV10": -1.27, "optB88-vdW": -1.1, "BEEF-vdW": -0.56}, "energy_per_area_in_rev-vdW-DF2_eV_per_nm²": -5.0, "change_of_work_function_eV": {"rev-vdW-DF2": -1.5, "r²SCAN+rVV10": -1.35, "optB88-vdW": -1.46, "BEEF-vdW": -1.3}, "change_of_moment_per_molecule_μB": {"rev-vdW-DF2": 0.2, "r²SCAN+rVV10": 0.0, "optB88-vdW": 0.2, "BEEF-vdW": 0.2}, "work_function_of_the_clean_slab_eV": {"rev-vdW-DF2": 5.37, "r²SCAN+rVV10": 5.02, "optB88-vdW": 5.38, "BEEF-vdW": 5.28}, "thickness_Å": 4.7, "each_molecule's_bonds_to_the_face_Å": ["O–Ni 1.94, O–Ni 1.95", "O–Ni 1.94, O–Ni 1.96"], "packings_relaxed_with_the_potential": 80, "DFT's_other_packings_above_it_eV_per_molecule": [0.03, 0.15]}, {"molecules_per_nm²": 4.81, "area_per_molecule_Å²": 20.8, "molecules_in_the_cell": 1, "k_points": "8×10, and 6×7 in r²SCAN+rVV10", "energy_of_the_equation_per_molecule_eV": {"rev-vdW-DF2": -1.0, "r²SCAN+rVV10": -1.31, "optB88-vdW": -1.18, "BEEF-vdW": -0.71}, "energy_per_area_in_rev-vdW-DF2_eV_per_nm²": -4.8, "change_of_work_function_eV": {"rev-vdW-DF2": -1.54, "r²SCAN+rVV10": -1.41, "optB88-vdW": -1.49, "BEEF-vdW": -1.34}, "change_of_moment_per_molecule_μB": {"rev-vdW-DF2": 0.2, "r²SCAN+rVV10": 0.0, "optB88-vdW": 0.2, "BEEF-vdW": 0.2}, "work_function_of_the_clean_slab_eV": {"rev-vdW-DF2": 5.37, "r²SCAN+rVV10": 5.02, "optB88-vdW": 5.38, "BEEF-vdW": 5.28}, "thickness_Å": 4.5, "each_molecule's_bonds_to_the_face_Å": ["O–Ni 1.94, O–Ni 1.94"], "packings_relaxed_with_the_potential": 63, "DFT's_other_packings_above_it_eV_per_molecule": [0.04, 0.1]}, {"molecules_per_nm²": 3.85, "area_per_molecule_Å²": 26.0, "molecules_in_the_cell": 1, "k_points": "7×10, and 5×8 in r²SCAN+rVV10", "energy_of_the_equation_per_molecule_eV": {"rev-vdW-DF2": -0.97, "r²SCAN+rVV10": -1.3, "optB88-vdW": -1.13, "BEEF-vdW": -0.67}, "energy_per_area_in_rev-vdW-DF2_eV_per_nm²": -3.7, "change_of_work_function_eV": {"rev-vdW-DF2": -1.4, "r²SCAN+rVV10": -1.3, "optB88-vdW": -1.36, "BEEF-vdW": -1.22}, "change_of_moment_per_molecule_μB": {"rev-vdW-DF2": 0.1, "r²SCAN+rVV10": 0.2, "optB88-vdW": 0.1, "BEEF-vdW": 0.1}, "work_function_of_the_clean_slab_eV": {"rev-vdW-DF2": 5.37, "r²SCAN+rVV10": 5.01, "optB88-vdW": 5.39, "BEEF-vdW": 5.28}, "thickness_Å": 4.3, "each_molecule's_bonds_to_the_face_Å": ["O–Ni 1.94, O–Ni 1.94"], "packings_relaxed_with_the_potential": 57, "DFT's_other_packings_above_it_eV_per_molecule": [0.02, 0.16]}], "between_the_densities": {"molecules_per_nm²_with_the_lowest_energy_per_molecule": {"rev-vdW-DF2": 4.81, "r²SCAN+rVV10": 4.81, "optB88-vdW": 4.81, "BEEF-vdW": 4.81}, "one_density_is_within_0.05_eV_of_the_lowest_in_every_method": true, "energy_of_each_added_molecule_eV": {"from 3.85 to 4.81 per nm²": {"rev-vdW-DF2": -1.1, "r²SCAN+rVV10": -1.4, "optB88-vdW": -1.4, "BEEF-vdW": -0.9}, "from 4.81 to 5.50 per nm²": {"rev-vdW-DF2": -0.3, "r²SCAN+rVV10": -1.0, "optB88-vdW": -0.5, "BEEF-vdW": 0.5}}, "note": "An added molecule's energy is a small difference between two layers, which magnifies their errors several times."}, "structure_of_one_layer": {"molecules_per_nm²": 4.81, "cell_Å": [[-4.901, 0.0, 0.0], [0.0, -4.244, 0.0], [0.0, 0.0, 30.0]], "atoms_Å": ["Ni -2.45 -2.83 1.00 held", "Ni -1.23 -3.54 3.00 held", "Ni -4.89 0.01 5.05", "Ni -3.66 -0.72 7.12", "Ni 0.00 -2.83 1.00 held", "Ni -3.68 -3.54 3.00 held", "Ni -2.46 -0.01 5.01", "Ni -1.23 -0.71 6.96", "Ni -1.23 -0.71 1.00 held", "Ni 0.00 -1.41 3.00 held", "Ni -3.69 -2.12 5.03", "Ni -2.45 -2.84 6.95", "Ni -3.68 -0.71 1.00 held", "Ni -2.45 -1.41 3.00 held", "Ni -1.22 -2.13 5.00", "Ni -4.93 -2.83 7.12", "O -4.99 -2.66 9.05", "C -4.20 -1.84 9.63", "O -3.50 -0.95 9.04", "C -4.04 -1.95 11.13", "C -2.58 -2.22 11.50", "H -4.71 -2.74 11.50", "H -4.38 -0.99 11.58", "H -2.47 -2.32 12.59", "H -2.23 -3.14 11.02", "H -1.95 -1.40 11.15"]}, "run_times": ["rev-vdW-DF2 relaxation of a molecule in VASP, with the learned potential PET-MAD-S choosing the steps, 2 runs (11 atoms): 170 to 171 s each on 32 vCPUs (AMD EPYC, Intel Xeon).", "single points of a molecule in VASP, in rev-vdW-DF2, optB88-vdW, BEEF-vdW (11 atoms): 216 s on 32 vCPUs (AMD EPYC).", "single points of a molecule in VASP, in r²SCAN+rVV10 (11 atoms): 245 s on 32 vCPUs (AMD EPYC).", "rev-vdW-DF2 relaxation of a molecule in VASP, with the learned potential PET-MAD-S choosing the steps (2 atoms): 160 s on 8 vCPUs (AMD EPYC).", "single points of a molecule in VASP, in rev-vdW-DF2, optB88-vdW, BEEF-vdW (2 atoms): 206 s on 8 vCPUs (AMD EPYC).", "single points of a molecule in VASP, in r²SCAN+rVV10 (2 atoms): 183 s on 8 vCPUs (AMD EPYC).", "search over packings with the learned potential PET-MAD-S and D3 (48 atoms): 435 s on 32 vCPUs (AMD EPYC).", "rev-vdW-DF2 relaxation in VASP, with the learned potential PET-MAD-S choosing the steps, 17 runs (16 to 48 atoms): 667 to 6,758 s each on 16 vCPUs (AMD EPYC, Intel Xeon).", "single points in VASP, in rev-vdW-DF2, optB88-vdW, BEEF-vdW, with spin, 10 runs (16 to 48 atoms): 2,294 to 4,671 s each on 32 vCPUs (AMD EPYC, Intel Xeon).", "single points in VASP, in r²SCAN+rVV10, with spin, 6 runs (16 to 48 atoms): 3,660 to 8,088 s each on 32 vCPUs (AMD EPYC, Intel Xeon).", "search over packings with the learned potential PET-MAD-S and D3, 2 runs (26 to 30 atoms): 150 s each on 16 vCPUs (AMD EPYC)."]}